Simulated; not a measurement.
{"property": "local vibrational modes of a defect", "host": "wurtzite GaN", "formula": "GaN", "defect": "Be on a site of Ga paired with S on a site of N", "symbol": "Be_Ga–S_N", "charge": "0", "space_group_of_the_host": "P6_3mc", "series": ["Local modes of Be on a site of Ga paired with another defect, in wurtzite GaN", "Local modes of Be_Ga–S_N in wurtzite GaN, by charge", "Local modes of Be_Ga–S_N(0) across hosts"], "method": "Every value is calculated by DFT, and not measured, in the plane-wave PAW program VASP 6.6.1, and is in the meta-GGA r²SCAN unless it's under another method's name. The cell has 72 sites, on the lattice of r²SCAN in our DFT code, with one mean-value k-point, a cutoff of 500 eV and the PAW files Be, Ga_d_GW, N_GW_new and S_GW. Each run began with a rough one in PBEsol. The form and spin that it starts from were the lowest at this charge in HSE06, in a search of many sites, shapes and spins in our DFT code, on an earlier build, in which this charge is stable for some Fermi levels. That leaves out states whose carrier spreads into the host's bands. Such a search misses a lower form in about 4% of cases. r²SCAN relaxed that start, and moved the light atom (Be#1) by ±0.02 Å along three axes. The other force constants began as the perfect supercell's in r²SCAN, with guessed springs for new bonds. Those that a local mode needs were then calculated, by further moves along it, until at least 95% of it lay along calculated moves. That analysis is by our own code. To compare methods, the screened hybrid HSE06 and the GGAs PBEsol and RPBE were each set to relax the defect in that cell, and to move it there along the highest of those modes, up to three (only the highest of a degenerate set), allowing for a small change in their shape. All keep that one lattice. Each method's own would change its values. There is no dispersion term, spin–orbit coupling, temperature or zero-point expansion of the lattice.", "lab_check": "For modes of heavier atoms, r²SCAN passed a check against 45 measured lines in semiconductors, with none in an oxide. It found no mode for one. Its harmonic values of the rest were 2.0% off on average and 9% at worst, and its changes between defects in one host were 8% off, with the right sign in 269 of the 270 that were over 3%. HSE06 was about 2% off, and PBEsol and RPBE 3 to 4% too low. Over both H and heavier atoms, 45 isotope shifts were 4.6% off. Most of the measured lines were read in abstracts, reviews and tables, and no mode in a gap of the host's bands was among them.", "known_error": "In 95 defects in oxides, nitrides and other crystals with wide gaps, a cell of about twice this size changed local modes by 0.5% on average and 2.6% at most, but for one that relaxed otherwise. A 2×2×2 k-mesh changed those of about 120 defects by 0.2% on average and 3% at most. Harder PAW files at 950 eV changed 115 defects' modes by 0.5% on average and 7% at most. Moving every atom changed three defects' by at most 0.2%. A mode near a band's edge can count as local in one cell and not in another, and one can be missed if it's weakly localised, above all in a gap, or if it lies mostly on a displaced neighbour. Under 1,000 cm⁻¹ HSE06's values, which come from its forces, are now and then rough. ", "definitions": "A local mode here lies outside the perfect crystal's phonon bands (over 1% above their top, or in a gap and 2.5% clear of them), and has at least 30% of its kinetic energy on the light atoms and their neighbours. The defect's other atoms may have modes of their own, which are given apart, and only where they were calculated and lie over 2% above the bands. The point group is that of the atoms within about 3 Å of the defect, to 0.05 Å. Modes that it makes degenerate are given as one, at their mean, since the cell's shape and its k-points can split them, and can lower the point group too. Wavenumbers are harmonic unless they're called anharmonic, and are for each element's commonest isotope. Whether a mode shows in infrared absorption or Raman scattering isn't calculated. A light atom's force constants and own wavenumbers are with every other atom held, along its three principal axes, and aren't lines of a spectrum. Its quartiles are those of the wavenumbers among which its kinetic energy along that axis is shared once all atoms move. Inside the host's bands these are rough, since they rest mostly on the perfect crystal's force constants, and are no sharp lines. A small v is a vacancy.", "structure_in_r²SCAN": {"shape": "One Be lies 0.34 Å from a 4-fold site of Ga, with 3 N at 1.75 to 1.76 Å and 1 S at 2.14 Å. One S lies on a 4-fold site of N, with 1 Be at 2.14 Å and 3 Ga at 2.24 to 2.25 Å. Those two atoms are 2.14 Å apart.", "point_group": "Cs", "atoms_Å": {"Be#1": "0.000 0.000 0.000", "N#2": "-1.493 -0.593 -0.699", "N#3": "1.492 -0.601 -0.699", "N#4": "0.000 0.268 1.743", "S#5": "0.002 2.013 -0.728", "Ga#6": "-0.001 2.150 -2.975", "Ga#7": "1.788 3.179 -0.036", "Ga#8": "-1.786 3.175 -0.035"}, "largest_force_left_eV/Å": 0.006}, "electrons_in_r²SCAN": {"net_spin_μB": 0, "least_gap_within_one_spin_at_the_k_point_eV": 3.62, "energies_of_other_net_spins_above_it_unrelaxed_eV": {"2 μB": 3.57}}, "top_of_the_host's_phonon_bands_in_r²SCAN": "742 cm⁻¹, from the force constants of a perfect cell of 156 sites. Those lack the long-range field of the longest longitudinal optical waves, which may lie higher, or in a gap. Without that field a gap among the optical bands can also close, and a mode in it then isn't listed.", "local_modes": [{"r²SCAN_wavenumber_cm⁻¹": 469, "degeneracy": 1, "lies": "in the gap between the host's phonon bands, from 342 to 538 cm⁻¹", "shares_of_its_kinetic_energy": {"Be#1": 0.29, "N#2": 0.24, "N#3": 0.23, "S#5": 0.03, "N#4": 0.02}, "moves_for_a_longest_of_1": {"Be#1": "-1.00 0.01 -0.01", "N#2": "-0.68 -0.16 -0.17", "N#3": "-0.67 0.17 0.16", "N#4": "-0.21 0.00 -0.01", "S#5": "0.16 0.00 0.00"}, "changes_of_bonds_with_those_moves": {"Be#1–N#2": -0.15, "Be#1–N#3": 0.16}, "direction_of_Be#1's_move": "90° from the c axis", "by_method_cm⁻¹": {"r²SCAN": 469, "HSE06": 470, "PBEsol": 452, "RPBE": 458}, "methods'_range_as_%_of_their_mean": 3.8}, {"r²SCAN_wavenumber_cm⁻¹": 461, "degeneracy": 1, "lies": "in the gap between the host's phonon bands, from 342 to 538 cm⁻¹", "shares_of_its_kinetic_energy": {"Be#1": 0.3, "N#4": 0.26, "N#3": 0.1, "N#2": 0.1, "S#5": 0.05}, "moves_for_a_longest_of_1": {"Be#1": "0.01 -0.35 -0.94", "N#2": "-0.19 -0.18 -0.37", "N#3": "0.21 -0.19 -0.37", "N#4": "0.00 -0.17 -0.72", "S#5": "0.00 0.07 0.20"}, "changes_of_bonds_with_those_moves": {"Be#1–N#2": -0.11, "Be#1–N#3": -0.11, "Be#1–N#4": 0.24}, "direction_of_Be#1's_move": "21° from the c axis", "isotopes_in_r²SCAN": [{"change": "¹⁵N in place of ¹⁴N at N#4", "wavenumber_cm⁻¹": 457, "shift_cm⁻¹": -4.3}], "by_method_cm⁻¹": {"r²SCAN": 461, "HSE06": 461, "PBEsol": 445, "RPBE": 450}, "methods'_range_as_%_of_their_mean": 3.6}, {"r²SCAN_wavenumber_cm⁻¹": 408, "degeneracy": 1, "lies": "in the gap between the host's phonon bands, from 342 to 538 cm⁻¹", "motion": "It's mostly a motion of other atoms, with under a tenth of its kinetic energy on Be#1.", "shares_of_its_kinetic_energy": {"S#5": 0.72, "Ga#6": 0.1, "Ga#7": 0.04, "Ga#8": 0.04}, "moves_for_a_longest_of_1": {"Be#1": "0.00 0.05 0.21", "N#2": "0.07 0.08 0.07", "N#3": "-0.07 0.08 0.06", "N#4": "0.00 -0.04 0.23", "S#5": "0.00 0.36 0.93", "Ga#6": "0.00 0.02 -0.26", "Ga#7": "-0.10 -0.09 -0.07", "Ga#8": "0.10 -0.09 -0.07"}, "isotopes_in_r²SCAN": [{"change": "³⁴S in place of ³²S at S#5", "wavenumber_cm⁻¹": 400, "shift_cm⁻¹": -8.8}], "by_method_cm⁻¹": {"r²SCAN": 408, "HSE06": 403, "PBEsol": 394, "RPBE": 401}, "methods'_range_as_%_of_their_mean": 3.7}, {"r²SCAN_wavenumber_cm⁻¹": 404, "degeneracy": 1, "lies": "in the gap between the host's phonon bands, from 342 to 538 cm⁻¹", "motion": "It's mostly a motion of other atoms, with under a tenth of its kinetic energy on Be#1.", "shares_of_its_kinetic_energy": {"S#5": 0.73, "Ga#7": 0.1, "Ga#8": 0.1}, "moves_for_a_longest_of_1": {"Be#1": "0.16 0.00 0.00", "N#2": "0.11 0.10 0.02", "N#3": "0.11 -0.10 -0.02", "S#5": "1.00 0.01 0.00", "Ga#7": "-0.21 -0.12 -0.07", "Ga#8": "-0.21 0.12 0.07"}, "isotopes_in_r²SCAN": [{"change": "³⁴S in place of ³²S at S#5", "wavenumber_cm⁻¹": 395, "shift_cm⁻¹": -8.8}]}, {"r²SCAN_wavenumber_cm⁻¹": 364, "degeneracy": 1, "lies": "in the gap between the host's phonon bands, from 342 to 538 cm⁻¹", "motion": "It's mostly a motion of other atoms, with under a tenth of its kinetic energy on Be#1.", "shares_of_its_kinetic_energy": {"S#5": 0.45, "Ga#6": 0.1, "Ga#8": 0.09, "Ga#7": 0.09}, "moves_for_a_longest_of_1": {"Be#1": "0.00 0.21 -0.11", "N#2": "0.06 0.07 0.00", "N#3": "-0.05 0.08 -0.01", "N#4": "0.00 0.04 -0.10", "S#5": "-0.01 0.93 -0.36", "Ga#6": "0.00 -0.08 0.30", "Ga#7": "-0.19 -0.23 -0.05", "Ga#8": "0.19 -0.23 -0.05"}, "changes_of_bonds_with_those_moves": {"Be#1–S#5": 0.77}, "isotopes_in_r²SCAN": [{"change": "³⁴S in place of ³²S at S#5", "wavenumber_cm⁻¹": 359, "shift_cm⁻¹": -4.6}]}], "light_atoms_in_r²SCAN": [{"atom": "Be#1", "neighbours_Å": {"N#2": 1.752, "N#3": 1.754, "N#4": 1.763, "S#5": 2.14}, "principal_axes": [{"axis": "-1.00 -0.04 -0.02", "force_constant_eV/Å²": 11.8, "own_wavenumber_cm⁻¹": 597, "quartiles_cm⁻¹": [470, 620, 680]}, {"axis": "-0.04 0.56 0.83", "force_constant_eV/Å²": 11.2, "own_wavenumber_cm⁻¹": 582, "quartiles_cm⁻¹": [460, 600, 640]}, {"axis": "0.02 -0.83 0.56", "force_constant_eV/Å²": 10.9, "own_wavenumber_cm⁻¹": 574, "quartiles_cm⁻¹": [540, 540, 620]}]}], "bonds_by_method_Å": {"mean from Be#1 to N#2, N#3 and N#4": {"r²SCAN": 1.756, "HSE06": 1.761, "PBEsol": 1.758, "RPBE": 1.743}}, "host_crystal": {"primitive_cell_Å": ["3.1839 0.0000 0.0000", "-1.5920 2.7574 0.0000", "0.0000 0.0000 5.1846"], "supercell_matrices": {"72 sites": [[-2, 1, 1], [2, -1, 1], [3, 3, 1]]}}, "run_times": ["r²SCAN relaxation, force constants and local modes, in VASP, in the small cell (72 atoms): 6,549 s on 16 vCPUs (AMD EPYC).", "HSE06 relaxation and displacements, in VASP, in the small cell (72 atoms): 2,945 s on 32 vCPUs (AMD EPYC).", "PBEsol relaxation and displacements, in VASP, in the small cell (72 atoms): 363 s on 16 vCPUs (Intel Xeon).", "RPBE relaxation and displacements, in VASP, in the small cell (72 atoms): 356 s on 16 vCPUs (Intel Xeon).", "r²SCAN single point at another spin, in VASP, in the small cell (72 atoms): 260 s on 16 vCPUs (AMD EPYC)."]}